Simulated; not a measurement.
{"material": "P-4m2 InGaP₂(100) [zincblende (110)] on Fddd Sc₂Te₃(001)", "family": "junctions of semiconductors and insulators", "design": {"substrate": "Sc2Te3", "film": "InGaP2", "fit": 1}, "method": "One abrupt interface between two stoichiometric slabs in vacuum, at 0 K, with the film strained to the substrate. Indices are on the axes of each space group's standard setting. Each crystal was relaxed beforehand in r²SCAN+rVV10 in VASP. The learned potential PET-MAD ranked its faces and endings, and with D3 chose the arrangement, and but for magnetic metals and some other magnets set the film's thinning and inner displacements and each slab's far face, which DFT holds as they are. r²SCAN+rVV10 in our DFT code (PAW, 480 eV, dipole correction) relaxed up to 6 Å on each side of the interface, and the same atoms of each slab alone, for up to three pairs of endings. The values are those of the pair with the highest work of separation less the cost of its two cuts, which is the potential's less what the bare slabs gain in DFT. Band edges are those of the unstrained bulk crystals in HSE06, plus any spin–orbit shift from r²SCAN in VASP, lined up by the atoms' potentials in each slab's middle, and followed to the interface along any field there.", "check_against_measurements": {"summary": "The valence offsets were compared with published measurements on 103 pairs, whatever face was measured, and the conduction offsets on 40, many of them derived from measured gaps. They were 0.91 and 0.93 eV off (root mean square). Half of the valence offsets were within 0.38 eV, but 19 missed by over 1 eV, and the worst by 3.9 eV. Sorted afterwards, those with a face that is said to be made neutral by a partly filled plane, or with a warning of a field, did no better than predicting no change, and those with a gap of over 6 eV were about 1.2 eV off. The work and the dipole are unchecked. About a fifth of the library was added after this comparison: most of its magnets, ordered alloys and semimetals, every crystal of over 24 atoms, and those with Pr, Nd or a noble gas.", "properties": {"valence offset": {"bar": "missed, with a mean error in a change of 0.92 eV, against a bar of 0.35 and 1.76 for predicting no change", "least_change_taken_as_resolved": "0.95 eV"}, "conduction offset": {"bar": "missed, with a mean error in a change of 0.70 eV, against a bar of 0.35 and 1.42 for predicting no change", "least_change_taken_as_resolved": "0.95 eV"}}}, "warnings": ["Under this face, InGaP₂'s ordered cell has planes with unlike shares of In and Ga, where a random alloy's are alike. So its bare levels and the values belong to this ordering and ending, and needn't be the alloy's.", "InGaP₂ is a small ordered cell, which stands for a crystal whose mixed atoms are usually disordered. Its gap and band edges may differ from a random one's by a few tenths of an eV.", "Nothing tests how far the two crystals would react in time, or whether this interface could be grown. Other faces, endings or oxygen contents can give very different values."], "caution": "Some of these results are doubtful; see the notes after them.", "substrate": {"formula": "Sc2Te3", "space_group": "Fddd", "lattice_lengths_A": [8.261, 11.688, 24.725], "face": "(001)", "cells_in_the_ending": 1, "outer_planes_before_relaxing": "ScTe₂, Sc₂Te₂ at 2.1 Å", "on_the_relaxed_bare_face": "each element's outermost atom lies at a depth of 0.0 Å for Te and 0.5 Å for Sc", "hse06_gap_eV": 0.33, "r2scan_rvv10_gap_without_spin_orbit_coupling_eV": 0.25, "spin_orbit_coupling_included": true, "bare_ionisation_energy_eV": 4.74, "bare_electron_affinity_eV": 4.41}, "film": {"formula": "InGaP2", "space_group": "P-4m2", "lattice_lengths_A": [3.985, 3.985, 5.709], "face": "(100)", "cells_in_the_ending": 1, "outer_planes_before_relaxing": "GaP, InP at 2.0 Å", "on_the_relaxed_bare_face": "each element's outermost atom lies at a depth of 0.0 Å for P, 0.7 Å for Ga and 2.1 Å for In", "note": "The lattice lengths are the unstrained crystal's, and the bare levels the strained film's.", "hse06_gap_eV": 1.78, "r2scan_rvv10_gap_without_spin_orbit_coupling_eV": 1.39, "spin_orbit_coupling_included": true, "bare_ionisation_energy_eV": 5.83, "bare_electron_affinity_eV": 4.05}, "fit": "2 cells of InGaP₂(100) on 1 of Sc₂Te₃(001), with [01-1] along [110], in 48.3 Å² and 88 atoms; the film is strained by +3.7% and +2.4% in the plane and −1.5% along its normal", "values": {"valence_offset_eV": -0.8, "conduction_offset_eV": 0.65, "work_of_separation_J_per_m2": 1.05, "shortest_distance_across_A": 2.67, "interface_dipole_eV": 0.29, "alignment": "straddling (type I), with the lower conduction edge in Sc₂Te₃ and the higher valence edge in Sc₂Te₃"}, "standard_errors": {}, "definitions": {"valence_offset_eV": "The film's valence edge less the substrate's.", "conduction_offset_eV": "The film's conduction edge less the substrate's.", "work_of_separation_J_per_m2": "The energy to part the interface into two relaxed slabs, with the film still strained.", "shortest_distance_across_A": "The shortest distance between an atom of the substrate and one of the film.", "interface_dipole_eV": "How far joining raises the film's levels against the substrate's, from where a common vacuum level puts them."}, "search": ["the learned potential PET-MAD, with D3's dispersion, relaxed 32 placings of 2 pairs of endings, and has a work of separation of 1.08 J/m² for this one", "Sc₂Te₃ ends, before relaxing and in one cell of its face, in ScTe₂, Sc₂Te₂ at 2.1 Å", "InGaP₂ ends, before relaxing and in one cell of its face, in GaP, InP at 2.0 Å", "InGaP₂'s indices are on its ordered cell's axes, and its (100) is the (110) face of its parent zincblende"], "other_endings": ["in the same DFT with InGaP₂ ending in InP, GaP at 2.0 Å, which ranks 0.06 J/m² behind: valence offset −0.79 eV, conduction offset +0.67 eV, dipole −0.02 eV and work of separation 0.99 J/m², with a bare ionisation energy of 5.51 eV for InGaP₂ and In–Te nearest across (its joined cell's furthest atom, of In, moved 0.40 Å)"], "bonding": "shortest distance across 2.67 Å (Ga–Te, the film's atom first); contacts within 1.17 times their covalent radii and 0.7 Å of both atoms' shortest: Ga–Te 4.1 per nm² at 2.67–2.80 Å, P–Sc 4.1 per nm² at 2.75 Å, Ga–Sc 2.1 per nm² at 2.91 Å", "structure": {"cell_A": [[7.156, 0.0, 0.0], [2.388, 6.746, 0.0], [0.0, 0.0, 60.48]], "symbols": "Te Te Sc Sc Te Te Sc Sc Te Te Te Te Sc Sc Te Te Sc Sc Te Te Te Te Sc Sc Te Te Sc Sc Te Te Te Te Sc Sc Te Te Sc Sc Te Te In P Ga P In P Ga P In P Ga P In P Ga P In P Ga P In P Ga P In P Ga P In P Ga P In P Ga P In P Ga P In P Ga P In P Ga P", "substrate_atoms": 40, "positions_from_the_learned_potential_A": [[7.02, 4.97, 7.03], [2.53, 1.78, 7.03], [4.77, 3.38, 7.58], [3.58, 0.0, 9.08], [6.02, 1.58, 9.28], [3.52, 5.17, 9.28], [8.35, 3.37, 9.08], [4.77, 3.38, 11.27], [2.4, 1.71, 11.2], [7.15, 5.04, 11.2], [3.58, 5.06, 13.28], [5.96, 1.69, 13.28], [1.19, 3.37, 13.31], [4.77, 3.37, 15.32], [7.14, 5.08, 15.33], [2.4, 1.66, 15.33], [2.39, 6.75, 15.34], [1.19, 3.37, 17.36], [5.96, 1.69, 17.39], [3.58, 5.06, 17.39], [2.39, 1.69, 19.46], [7.16, 5.06, 19.46], [0.0, -0.0, 19.49], [8.35, 3.37, 21.51], [3.6, 5.03, 21.52], [5.95, 1.71, 21.52], [5.97, 6.75, 21.53], [0.0, -0.0, 23.54], [7.16, 5.06, 23.57], [2.39, 1.69, 23.57], [5.96, 1.7, 25.61], [3.57, 5.07, 25.63], [3.57, 0.0, 25.65], [7.11, 0.02, 27.67], [2.36, 1.71, 27.64], [7.16, 5.03, 27.64], [4.76, 3.34, 27.67], [3.61, 0.03, 29.68], [3.64, 5.11, 29.67], [6.06, 1.77, 29.75], [0.96, 0.67, 52.91], [3.46, 4.97, 53.45], [2.47, 4.27, 51.4], [2.6, 1.83, 51.39], [1.27, 0.9, 49.37], [3.58, 5.06, 49.4], [2.48, 4.29, 47.43], [2.61, 1.85, 47.43], [1.28, 0.92, 45.47], [3.6, 5.09, 45.47], [2.48, 4.29, 43.51], [2.61, 1.85, 43.51], [1.28, 0.92, 41.54], [3.6, 5.09, 41.54], [2.48, 4.29, 39.58], [2.61, 1.85, 39.58], [1.28, 0.92, 37.62], [3.6, 5.09, 37.62], [2.46, 4.28, 35.66], [2.6, 1.83, 35.63], [1.33, 0.87, 33.6], [3.55, 5.05, 33.69], [2.34, 4.19, 31.81], [2.63, 1.73, 31.59], [5.73, 4.04, 52.91], [5.85, 1.6, 53.45], [4.86, 0.9, 51.4], [7.37, 5.2, 51.39], [6.05, 4.28, 49.37], [5.96, 1.69, 49.4], [4.87, 0.92, 47.43], [7.38, 5.22, 47.43], [6.05, 4.29, 45.47], [5.98, 1.72, 45.47], [4.87, 0.92, 43.51], [7.38, 5.22, 43.51], [6.05, 4.29, 41.54], [5.98, 1.72, 41.54], [4.87, 0.92, 39.58], [7.38, 5.22, 39.58], [6.05, 4.29, 37.62], [5.98, 1.72, 37.62], [4.86, 0.91, 35.7], [7.36, 5.23, 35.63], [6.03, 4.35, 33.6], [6.09, 1.79, 33.85], [4.86, 0.91, 32.12], [7.28, 5.28, 31.59]], "relaxed_positions_A": [[7.02, 4.97, 7.03], [2.53, 1.78, 7.03], [4.77, 3.38, 7.58], [3.58, 0.0, 9.08], [6.02, 1.58, 9.28], [3.52, 5.17, 9.28], [8.35, 3.37, 9.08], [4.77, 3.38, 11.27], [2.4, 1.71, 11.2], [7.15, 5.04, 11.2], [3.58, 5.06, 13.28], [5.96, 1.69, 13.28], [1.19, 3.37, 13.31], [4.77, 3.37, 15.32], [7.14, 5.08, 15.33], [2.4, 1.66, 15.33], [2.39, 6.75, 15.34], [1.19, 3.37, 17.36], [5.96, 1.69, 17.39], [3.58, 5.06, 17.39], [2.39, 1.69, 19.46], [7.16, 5.06, 19.46], [0.0, 0.0, 19.49], [8.35, 3.37, 21.51], [3.6, 5.03, 21.52], [5.95, 1.71, 21.52], [5.97, 6.75, 21.53], [0.0, 0.0, 23.54], [7.16, 5.06, 23.57], [2.39, 1.69, 23.57], [5.95, 1.7, 25.62], [3.57, 5.07, 25.64], [3.57, -0.0, 25.65], [7.11, 0.01, 27.67], [2.36, 1.72, 27.65], [7.15, 5.03, 27.65], [4.76, 3.34, 27.68], [3.6, 0.03, 29.69], [3.64, 5.1, 29.69], [6.05, 1.76, 29.76], [0.96, 0.67, 52.92], [3.47, 4.97, 53.47], [2.48, 4.27, 51.42], [2.61, 1.83, 51.41], [1.28, 0.9, 49.39], [3.59, 5.06, 49.42], [2.49, 4.29, 47.45], [2.62, 1.85, 47.45], [1.29, 0.92, 45.49], [3.61, 5.09, 45.49], [2.49, 4.29, 43.52], [2.62, 1.85, 43.52], [1.29, 0.92, 41.56], [3.61, 5.09, 41.56], [2.49, 4.29, 39.6], [2.62, 1.85, 39.6], [1.29, 0.92, 37.64], [3.61, 5.09, 37.63], [2.47, 4.28, 35.68], [2.61, 1.83, 35.64], [1.34, 0.87, 33.61], [3.56, 5.05, 33.71], [2.34, 4.19, 31.84], [2.64, 1.74, 31.6], [5.74, 4.05, 52.92], [5.86, 1.6, 53.47], [4.87, 0.9, 51.42], [7.38, 5.21, 51.41], [6.05, 4.28, 49.39], [5.97, 1.69, 49.42], [4.87, 0.92, 47.45], [7.39, 5.22, 47.45], [6.06, 4.29, 45.49], [5.99, 1.72, 45.49], [4.87, 0.92, 43.52], [7.39, 5.22, 43.52], [6.06, 4.29, 41.56], [5.99, 1.72, 41.56], [4.87, 0.92, 39.6], [7.39, 5.22, 39.6], [6.06, 4.29, 37.64], [5.99, 1.72, 37.63], [4.87, 0.92, 35.72], [7.36, 5.23, 35.64], [6.03, 4.36, 33.61], [6.1, 1.8, 33.87], [4.86, 0.92, 32.15], [7.29, 5.29, 31.6]], "largest_force_eV_per_A": 0.011}, "notes_on_the_results": {"warnings": ["r²SCAN all but closes Sc₂Te₃'s gap, so its edges are less sure."]}, "run_times": ["structure search with the learned potential PET-MAD and D3 (88 atoms): 200 s on 16 vCPUs (AMD EPYC).", "r²SCAN+rVV10 potentials and edges of a bulk crystal in our DFT code, 2 runs (4 to 20 atoms): 5 to 26 s each on 16 vCPUs (AMD EPYC, Intel Xeon).", "HSE06 band edges of a bulk crystal in our DFT code (20 atoms): 36 s on 60 vCPUs (AMD EPYC).", "HSE06 band edges of a bulk crystal in our DFT code (4 atoms): 8 s on 16 vCPUs (AMD EPYC).", "r²SCAN+rVV10 relaxation of a slab in our DFT code, 5 runs (40 to 88 atoms): 52 to 473 s each on 16 vCPUs (AMD EPYC, Intel Xeon).", "r²SCAN+rVV10 single point of a slab in our DFT code, 5 runs (40 to 88 atoms): 35 to 307 s each on 16 vCPUs (AMD EPYC, Intel Xeon)."]}